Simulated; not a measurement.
{"formula": "LiCoS4", "space_group": "P2_1/c", "property": "orbital make-up of the electronic states", "method": {"name": "r²SCAN, with Löwdin's projections of the states", "program": "our DFT code", "known_error": "In our tests on 61 crystals, our DFT code and VASP agreed within 0.05 eV on a centre and 1 point on a share nine times in ten, but another choice of orbitals often changes a share by 10 to 60% of itself, and typically moves a centre by 0.1 eV, or by 0.3 for an early metal's d and 0.7 for a metal's p."}, "notes": ["Our DFT code projects the states on free atoms' orbitals, made orthogonal by Löwdin's method, and our own script averages over energy, so counts and shares are approximate.", "A shell's centre is the mean energy of the middle 80% of its filled states, over all its element's atoms, and its marks are the means around their 10% and 90% points. Its count includes its share of the bonds, so a formally empty shell has one too.", "Energies are from the valence-band top, and states are counted down to −12 eV, or −17 for S 3p. A shell may have gaps between its marks, so its centre is a mean and needn't be a level. Weight in a distant band can pull a mark far out, and the centre too.", "The shares of the highest filled and the lowest empty state are means over any states that are degenerate with them. Those within 0.3 eV can differ, since a flatter band nearby can outweigh that state.", "The rest of the states lies in shells that aren't named, such as most elements' outer s, or in no orbital, as between the atoms. Most metals' empty p shells aren't projected on, so their neighbours' counts and shares take in part of that weight."], "caution": "The crystal's structure or ground state is in some doubt; see the notes after the results.", "structure": {"cell": {"a": 6.978, "b": 4.58, "c": 6.538, "beta": 114.95}, "sites": [["Li", "2a", 0, 0, 0], ["Co", "2d", 0.5, 0, 0.5], ["S", "4e", 0.2312, 0.1889, 0.8267], ["S", "4e", 0.3277, 0.6687, 0.2062]], "relaxed_in": "r²SCAN", "starting_structure": "a guess, made by putting other elements into another crystal's structure, and relaxing or resizing it with learned potentials"}, "values": {"filled_shells": {"Co 3d": {"electrons_per_atom": 7.7, "centre_eV": -2.19, "lower_mark_eV": -4.7, "upper_mark_eV": -1.0}, "S 3p": {"electrons_per_atom": 4.4, "centre_eV": -4.09, "lower_mark_eV": -7.9, "upper_mark_eV": -1.1}}, "shares_within_0.3_eV_of_the_valence_band_top_percent": {"S 3p": 75, "Co 3d": 21, "the rest": 4}, "shares_within_0.3_eV_of_the_conduction_band_bottom_percent": {"Co 3d": 60, "S 3p": 31, "the rest": 9}, "shares_of_the_highest_filled_state_percent": {"S 3p": 81, "Co 3d": 15, "the rest": 4}, "shares_of_the_lowest_empty_state_percent": {"Co 3d": 64, "S 3p": 26, "the rest": 10}}, "ground_state": {"method": "r²SCAN", "program": "our DFT code", "energy_above_hull_meV_per_atom": 0, "magnetic_order": "none"}, "notes_on_the_results": {"notes": ["The remaining notes are on the crystal's structure and ground state.", "In r²SCAN, a gap as narrow as this crystal's is often half the real one, or less."]}, "run_times": {"this_property": ["Our DFT code, r²SCAN single point with density of states (12 atoms, 175 k-points, 1,080-point k-mesh for the density of states): 18 s on 16 vCPUs (AMD EPYC)."]}}